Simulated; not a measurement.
{"material": "Cmc2₁ ZrGeTe₄(010) on P-4m2 InGaSb₂(100) [zincblende (110)]", "family": "junctions of semiconductors and insulators", "design": {"substrate": "InGaSb2", "film": "ZrGeTe4", "fit": 1}, "method": "One abrupt interface between two stoichiometric slabs in vacuum, at 0 K, with the film strained to the substrate. Indices are on the axes of each space group's standard setting. Each crystal was relaxed beforehand in r²SCAN+rVV10 in VASP. The learned potential PET-MAD ranked its faces and endings, and with D3 chose the arrangement, and but for magnetic metals and some other magnets set the film's thinning and inner displacements and each slab's far face, which DFT holds as they are. r²SCAN+rVV10 in our DFT code (PAW, 480 eV, dipole correction) relaxed up to 6 Å on each side of the interface, and the same atoms of each slab alone, for up to three pairs of endings. The values are those of the pair with the highest work of separation less the cost of its two cuts, which is the potential's less what the bare slabs gain in DFT. Band edges are those of the unstrained bulk crystals in HSE06, plus any spin–orbit shift from r²SCAN in VASP, lined up by the atoms' potentials in each slab's middle, and followed to the interface along any field there.", "check_against_measurements": {"summary": "The valence offsets were compared with published measurements on 103 pairs, whatever face was measured, and the conduction offsets on 40, many of them derived from measured gaps. They were 0.91 and 0.93 eV off (root mean square). Half of the valence offsets were within 0.38 eV, but 19 missed by over 1 eV, and the worst by 3.9 eV. Sorted afterwards, those with a face that is said to be made neutral by a partly filled plane, or with a warning of a field, did no better than predicting no change, and those with a gap of over 6 eV were about 1.2 eV off. The work and the dipole are unchecked. About a fifth of the library was added after this comparison: most of its magnets, ordered alloys and semimetals, every crystal of over 24 atoms, and those with Pr, Nd or a noble gas.", "properties": {"valence offset": {"bar": "missed, with a mean error in a change of 0.92 eV, against a bar of 0.35 and 1.76 for predicting no change", "least_change_taken_as_resolved": "0.95 eV"}, "conduction offset": {"bar": "missed, with a mean error in a change of 0.70 eV, against a bar of 0.35 and 1.42 for predicting no change", "least_change_taken_as_resolved": "0.95 eV"}}}, "known_limit": "Our DFT code often warns that a k-mesh, which is shifted off Γ, lacks the crystal's symmetry. For 107 bulk crystals with that warning, the HSE06 gaps were within 0.1 eV of VASP's. Its effect on the slabs is untested.", "warnings": ["Spin–orbit coupling may close or invert ZrGeTe₄'s gap, which these edges don't allow for, so they may be out by a few tenths of an eV.", "Under this face, InGaSb₂'s ordered cell has planes with unlike shares of In and Ga, where a random alloy's are alike. So its bare levels and the values belong to this ordering and ending, and needn't be the alloy's.", "InGaSb₂ is a small ordered cell, which stands for a crystal whose mixed atoms are usually disordered. Its gap and band edges may differ from a random one's by a few tenths of an eV.", "Nothing tests how far the two crystals would react in time, or whether this interface could be grown. Other faces, endings or oxygen contents can give very different values."], "caution": "Some of these results are doubtful; see the notes after them.", "substrate": {"formula": "InGaSb2", "space_group": "P-4m2", "lattice_lengths_A": [4.445, 4.445, 6.388], "face": "(100)", "cells_in_the_ending": 1, "outer_planes_before_relaxing": "InSb, GaSb at 2.2 Å", "on_the_relaxed_bare_face": "each element's outermost atom lies at a depth of 0.0 Å for Sb, 0.7 Å for In and 2.4 Å for Ga", "hse06_gap_eV": 0.11, "r2scan_rvv10_gap_without_spin_orbit_coupling_eV": 0.06, "spin_orbit_coupling_included": true, "bare_ionisation_energy_eV": 4.44, "bare_electron_affinity_eV": 4.33}, "film": {"formula": "ZrGeTe4", "space_group": "Cmc2_1", "lattice_lengths_A": [3.995, 16.255, 11.091], "face": "(010)", "cells_in_the_ending": 1, "outer_planes_before_relaxing": "Te, Te at 1.3 Å, Te at 1.7 Å, Zr at 2.2 Å", "on_the_relaxed_bare_face": "each element's outermost atom lies at a depth of 0.0 Å for Te, 2.2 Å for Zr and 3.4 Å for Ge", "note": "The lattice lengths are the unstrained crystal's, and the bare levels the strained film's.", "hse06_gap_eV": 0.64, "r2scan_rvv10_gap_without_spin_orbit_coupling_eV": 0.45, "spin_orbit_coupling_included": true, "bare_ionisation_energy_eV": 4.69, "bare_electron_affinity_eV": 4.06}, "fit": "2 cells of ZrGeTe₄(010) on 3 of InGaSb₂(100), with [100] along [011], in 85.2 Å² and 132 atoms; the film is strained by −1.0% and −2.9% in the plane and +2.1% along its normal", "values": {"valence_offset_eV": 0.02, "conduction_offset_eV": 0.55, "work_of_separation_J_per_m2": 0.21, "shortest_distance_across_A": 2.78, "interface_dipole_eV": 0.28, "alignment": "between types I and II, as the two valence edges are nearly level"}, "standard_errors": {"work_of_separation_J_per_m2": 0.01, "valence_offset_eV": 0.3, "conduction_offset_eV": 0.3, "interface_dipole_eV": 0.25, "shortest_distance_across_A": 0.02}, "definitions": {"valence_offset_eV": "The film's valence edge less the substrate's.", "conduction_offset_eV": "The film's conduction edge less the substrate's.", "work_of_separation_J_per_m2": "The energy to part the interface into two relaxed slabs, with the film still strained.", "shortest_distance_across_A": "The shortest distance between an atom of the substrate and one of the film.", "interface_dipole_eV": "How far joining raises the film's levels against the substrate's, from where a common vacuum level puts them.", "standard_errors": "Rough allowances for tied endings, a field in a slab, charge in r²SCAN's bands or a semimetal's gap on the k-mesh. They aren't statistical, and leave out the method's own error."}, "search": ["the learned potential PET-MAD, with D3's dispersion, relaxed 32 placings of 2 pairs of endings, and has a work of separation of 0.23 J/m² for this one", "InGaSb₂ ends, before relaxing and in one cell of its face, in InSb, GaSb at 2.2 Å", "ZrGeTe₄ ends, before relaxing and in one cell of its face, in Te, Te at 1.3 Å, Te at 1.7 Å, Zr at 2.2 Å", "InGaSb₂'s indices are on its ordered cell's axes, and its (100) is the (110) face of its parent zincblende"], "other_endings": ["in the same DFT with InGaSb₂ ending in GaSb, InSb at 2.2 Å, which ranks 0.03 J/m² behind: valence offset +0.48 eV, conduction offset +1.00 eV, dipole +0.59 eV and work of separation 0.19 J/m², with a bare ionisation energy of 4.59 eV for InGaSb₂ and Te–Ga nearest across (its joined cell's furthest atom, of Te, moved 0.72 Å; less sure, for charge in r²SCAN's own bands)", "another pair of endings ties with the first, in this ranking or in the potential's alone, so its values could have come first"], "bonding": "shortest distance across 2.78 Å (Te–Sb, the film's atom first); contacts within 1.17 times their covalent radii and 0.7 Å of both atoms' shortest: Te–Sb 1.2 per nm² at 2.78 Å, Te–In 2.3 per nm² at 2.91–3.11 Å", "structure": {"cell_A": [[4.445, 6.388, 0.0], [-8.889, 6.388, 0.0], [0.0, 0.0, 60.48]], "symbols": "Ga Sb In Sb Ga Sb In Sb Ga Sb In Sb Ga Sb In Sb Ga Sb In Sb Ga Sb In Sb Ga Sb In Sb Ga Sb In Sb Ga Sb In Sb Ga Sb In Sb Ga Sb In Sb Ga Sb In Sb Ga Sb In Sb Ga Sb In Sb Ga Sb In Sb Te Te Te Zr Te Ge Ge Te Zr Te Te Te Te Te Te Zr Te Ge Ge Te Zr Te Te Te Te Te Te Zr Te Ge Ge Te Zr Te Te Te Te Te Te Zr Te Ge Ge Te Zr Te Te Te Te Te Te Zr Te Ge Ge Te Zr Te Te Te Te Te Te Zr Te Ge Ge Te Zr Te Te Te", "substrate_atoms": 60, "positions_from_the_learned_potential_A": [[-2.23, 9.15, 7.92], [-4.45, 7.95, 7.06], [-4.44, 6.47, 9.49], [-2.22, 11.12, 9.65], [-2.22, 9.58, 11.82], [-4.44, 8.1, 11.82], [-4.44, 6.39, 14.04], [-2.22, 11.07, 14.04], [-2.22, 9.58, 16.26], [-4.44, 8.1, 16.26], [-4.44, 6.39, 18.48], [-2.22, 11.07, 18.48], [-2.22, 9.58, 20.71], [-4.44, 8.1, 20.71], [-4.44, 6.37, 22.89], [-2.25, 11.11, 22.86], [-2.22, 9.52, 24.97], [-4.53, 8.26, 24.96], [-4.29, 6.12, 26.63], [-2.28, 11.17, 27.02], [-6.67, 9.15, 7.92], [-0.0, 1.56, 7.06], [0.0, 0.08, 9.49], [2.22, 4.74, 9.65], [2.22, 3.19, 11.82], [0.0, 1.71, 11.82], [0.0, 0.0, 14.04], [2.22, 4.68, 14.04], [2.22, 3.19, 16.26], [0.0, 1.71, 16.26], [0.0, 0.0, 18.48], [2.22, 4.68, 18.48], [2.22, 3.19, 20.71], [0.0, 1.71, 20.71], [-0.04, 0.06, 23.02], [2.19, 4.68, 22.95], [2.11, 3.36, 25.29], [0.01, 1.64, 25.38], [4.22, 6.13, 27.59], [2.05, 4.42, 27.74], [-2.23, 2.76, 7.92], [-0.0, 7.95, 7.06], [0.0, 6.47, 9.49], [-2.22, 4.74, 9.65], [-2.22, 3.19, 11.82], [-0.0, 8.1, 11.82], [-0.0, 6.39, 14.04], [-2.22, 4.68, 14.04], [-2.22, 3.19, 16.26], [-0.0, 8.1, 16.26], [-0.0, 6.39, 18.48], [-2.22, 4.68, 18.48], [-2.22, 3.19, 20.71], [-0.0, 8.1, 20.71], [-0.01, 6.4, 22.93], [-2.21, 4.65, 22.93], [-2.14, 3.22, 25.19], [0.03, 8.13, 25.16], [-0.09, 6.07, 27.04], [-2.28, 4.44, 27.53], [-0.8, 2.25, 53.42], [-2.79, 3.65, 52.16], [-6.37, 8.69, 51.8], [0.02, 4.06, 51.26], [-3.72, 6.75, 50.11], [-7.19, 6.88, 50.02], [-1.64, 5.27, 49.3], [-0.39, 1.96, 49.21], [-5.53, 5.65, 48.05], [-3.07, 3.9, 47.54], [-6.1, 8.46, 47.18], [-4.17, 7.05, 45.84], [0.28, 3.87, 45.22], [-1.66, 5.25, 43.87], [-5.29, 10.3, 43.51], [-1.09, 2.46, 43.0], [-2.63, 8.37, 41.83], [-6.09, 8.49, 41.73], [-0.54, 6.89, 41.03], [0.7, 3.58, 40.93], [-4.42, 7.25, 39.76], [-1.96, 5.5, 39.24], [-7.21, 6.86, 38.89], [-5.28, 5.45, 37.54], [-0.83, 2.27, 36.92], [-2.78, 3.66, 35.57], [-6.41, 8.7, 35.22], [0.03, 4.06, 34.76], [-3.78, 6.82, 33.48], [-7.22, 6.87, 33.41], [-1.68, 5.29, 32.87], [-0.4, 2.0, 32.68], [-5.57, 5.57, 31.45], [-3.0, 3.87, 31.08], [-6.13, 8.44, 30.65], [-4.15, 7.02, 29.39], [1.43, 5.44, 53.42], [-0.57, 6.85, 52.16], [-4.15, 11.88, 51.8], [2.24, 7.26, 51.26], [-1.5, 9.95, 50.11], [-4.97, 10.07, 50.02], [0.58, 8.46, 49.3], [1.83, 5.16, 49.21], [-3.31, 8.84, 48.05], [-0.85, 7.1, 47.54], [-3.88, 11.65, 47.18], [-1.94, 10.25, 45.84], [2.5, 7.06, 45.22], [0.56, 8.45, 43.87], [-7.52, 7.11, 43.51], [1.14, 5.65, 43.0], [-4.85, 5.17, 41.83], [-3.87, 11.69, 41.73], [-2.77, 3.69, 41.03], [2.93, 6.77, 40.93], [-2.2, 10.44, 39.76], [0.26, 8.69, 39.24], [-4.99, 10.06, 38.89], [-3.05, 8.65, 37.54], [1.39, 5.46, 36.92], [-0.55, 6.85, 35.57], [-4.18, 11.9, 35.22], [2.26, 7.24, 34.73], [-1.53, 9.93, 33.54], [-4.99, 10.11, 33.4], [0.57, 8.45, 32.82], [1.79, 5.17, 32.67], [-3.29, 8.95, 31.38], [-0.81, 7.03, 31.0], [-3.93, 11.74, 30.7], [-1.34, 9.73, 29.22]], "relaxed_positions_A": [[-2.23, 9.15, 7.92], [-4.45, 7.95, 7.06], [-4.44, 6.47, 9.49], [-2.22, 11.12, 9.65], [-2.22, 9.58, 11.82], [-4.44, 8.1, 11.82], [-4.44, 6.39, 14.04], [-2.22, 11.07, 14.04], [-2.22, 9.58, 16.26], [-4.44, 8.1, 16.26], [-4.44, 6.39, 18.48], [-2.22, 11.07, 18.48], [-2.22, 9.58, 20.71], [-4.44, 8.1, 20.71], [-4.43, 6.37, 22.88], [-2.24, 11.11, 22.86], [-2.19, 9.51, 24.96], [-4.5, 8.25, 24.96], [-4.27, 6.11, 26.62], [-2.25, 11.16, 27.0], [-6.67, 9.15, 7.92], [-0.0, 1.56, 7.06], [0.0, 0.08, 9.49], [2.22, 4.74, 9.65], [2.22, 3.19, 11.82], [0.0, 1.71, 11.82], [0.0, 0.0, 14.04], [2.22, 4.68, 14.04], [2.22, 3.19, 16.26], [0.0, 1.71, 16.26], [0.0, 0.0, 18.48], [2.22, 4.68, 18.48], [2.22, 3.19, 20.71], [0.0, 1.71, 20.71], [-0.03, 0.05, 23.03], [2.2, 4.66, 22.95], [2.11, 3.3, 25.26], [0.01, 1.59, 25.43], [4.26, 6.06, 27.72], [2.05, 4.37, 27.7], [-2.23, 2.76, 7.92], [-0.0, 7.95, 7.06], [0.0, 6.47, 9.49], [-2.22, 4.74, 9.65], [-2.22, 3.19, 11.82], [0.0, 8.1, 11.82], [0.0, 6.39, 14.04], [-2.22, 4.68, 14.04], [-2.22, 3.19, 16.26], [0.0, 8.1, 16.26], [0.0, 6.39, 18.48], [-2.22, 4.68, 18.48], [-2.22, 3.19, 20.71], [0.0, 8.1, 20.71], [0.0, 6.39, 22.93], [-2.21, 4.65, 22.93], [-2.12, 3.19, 25.17], [0.06, 8.11, 25.16], [-0.07, 6.04, 27.02], [-2.27, 4.42, 27.51], [-0.8, 2.28, 53.5], [-2.79, 3.69, 52.24], [-6.38, 8.72, 51.88], [0.01, 4.1, 51.34], [-3.72, 6.79, 50.18], [-7.19, 6.91, 50.09], [-1.64, 5.3, 49.38], [-0.39, 2.0, 49.28], [-5.53, 5.68, 48.13], [-3.08, 3.94, 47.61], [-6.1, 8.49, 47.26], [-4.17, 7.09, 45.91], [0.28, 3.9, 45.29], [-1.67, 5.29, 43.94], [-5.3, 10.33, 43.59], [-1.09, 2.49, 43.07], [-2.63, 8.4, 41.9], [-6.1, 8.53, 41.8], [-0.55, 6.92, 41.1], [0.7, 3.61, 41.0], [-4.42, 7.28, 39.83], [-1.97, 5.53, 39.31], [-7.22, 6.9, 38.96], [-5.28, 5.49, 37.62], [-0.83, 2.3, 36.99], [-2.78, 3.69, 35.64], [-6.41, 8.74, 35.29], [0.02, 4.1, 34.81], [-3.77, 6.85, 33.49], [-7.22, 6.91, 33.48], [-1.66, 5.31, 32.89], [-0.41, 2.04, 32.74], [-5.57, 5.64, 31.45], [-3.01, 3.92, 31.09], [-6.16, 8.49, 30.72], [-4.21, 7.12, 29.34], [1.42, 5.48, 53.5], [-0.57, 6.88, 52.24], [-4.16, 11.91, 51.88], [2.24, 7.29, 51.34], [-1.5, 9.98, 50.18], [-4.97, 10.11, 50.09], [0.58, 8.5, 49.38], [1.83, 5.19, 49.28], [-3.31, 8.88, 48.13], [-0.85, 7.13, 47.61], [-3.88, 11.69, 47.26], [-1.95, 10.28, 45.91], [2.5, 7.09, 45.29], [0.56, 8.48, 43.94], [-7.52, 7.14, 43.59], [1.13, 5.69, 43.07], [-4.86, 5.21, 41.9], [-3.88, 11.72, 41.8], [-2.77, 3.73, 41.1], [2.92, 6.81, 41.0], [-2.2, 10.48, 39.83], [0.26, 8.73, 39.31], [-4.99, 10.09, 38.96], [-3.06, 8.68, 37.62], [1.39, 5.5, 36.99], [-0.56, 6.89, 35.64], [-4.19, 11.93, 35.29], [2.24, 7.28, 34.77], [-1.55, 9.99, 33.52], [-5.0, 10.14, 33.48], [0.56, 8.49, 32.81], [1.79, 5.21, 32.73], [-3.31, 8.98, 31.4], [-0.82, 7.05, 31.01], [-4.0, 11.83, 30.7], [-1.35, 9.77, 29.23]], "largest_force_eV_per_A": 0.016}, "notes_on_the_results": {"warnings": ["r²SCAN inverts InGaSb₂'s bands, at least with spin–orbit coupling, so its shifts are those of its p and s levels at Γ, which were told apart once beforehand. Its edges are less sure for that.", "In r²SCAN's narrower gaps the two crystals' bands overlap, so charge that passes between them may make the offsets too small."]}, "run_times": ["structure search with the learned potential PET-MAD and D3 (132 atoms): 217 s on 16 vCPUs (AMD EPYC).", "r²SCAN+rVV10 potentials and edges of a bulk crystal in our DFT code, 2 runs (4 to 12 atoms): 4 to 12 s each on 16 vCPUs (AMD EPYC).", "HSE06 band edges of a bulk crystal in our DFT code, 2 runs (4 to 12 atoms): 6 to 29 s each on 16 vCPUs (AMD EPYC).", "r²SCAN+rVV10 relaxation of a slab in our DFT code, 5 runs (60 to 132 atoms): 46 to 788 s each on 16 vCPUs (AMD EPYC, Intel Xeon).", "r²SCAN+rVV10 single point of a slab in our DFT code, 5 runs (60 to 132 atoms): 37 to 269 s each on 16 vCPUs (AMD EPYC, Intel Xeon)."]}